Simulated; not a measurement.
{"formula": "TlSr2ScO5", "space_group": "Ima2", "property": "Bader charges", "method": {"name": "r²SCAN, with Bader's analysis of the density", "program": "our DFT code", "known_error": "In our tests on over 100 crystals, our DFT code's and VASP's mean charges of an element differed by 0.01 e in the median, and by about 0.3 e at most, in perchlorates, where our DFT code's match a calculation with all the electrons."}, "notes": ["Sites are numbered by element in the order of the structure's list, and are given only where an element's atoms differ by 0.05 e or more.", "A Bader charge is not an oxidation state: in a salt it's usually smaller, and in an alloy it also counts how the atoms share the space.", "Our own script averages the atoms' charges, and gives any maximum of the density on a bond between two like atoms of a non-metal or metalloid to those atoms.", "The values leave out spin–orbit coupling.", "The remaining notes are on the crystal's structure and ground state.", "The gap in r²SCAN is typically 20 to 30% too narrow, by our tests."], "values": {"mean_charges_e": {"Tl": 1.41, "Sr": 1.6, "Sc": 2.06, "O": -1.33}, "charges_of_unlike_sites_e": {"O1": -1.25, "O2": -1.45, "O3": -1.27}, "mean_basin_volumes_Å3": {"Tl": 20.7, "Sr": 16.8, "Sc": 8.1, "O": 15.2}}, "structure": {"cell": {"a": 16.389, "b": 5.889, "c": 5.741}, "sites": [["Tl", "4b", 0.25, 0.0455, 0], ["Sr", "8c", 0.1045, 0.5157, 0.0292], ["Sc", "4a", 0, 0, 0.0363], ["O", "4b", 0.25, 0.0906, 0.6088], ["O", "8c", 0.0107, 0.2468, 0.7853], ["O", "8c", 0.1306, 0.5618, 0.5634]], "relaxed_in": "r²SCAN", "starting_structure": "a guess, made by putting other elements into another crystal's structure, and relaxing or resizing it with learned potentials"}, "ground_state": {"method": "r²SCAN", "program": "our DFT code", "energy_above_hull_meV_per_atom": 0, "magnetic_order": "none"}, "run_times": {"this_property": ["Our DFT code, r²SCAN single point with Bader charges (18 atoms, 147 k-points): 27 s on 4 vCPUs (AMD EPYC)."]}}